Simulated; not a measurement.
{"formula": "SrBiO(BO3)", "space_group": "P2_1/c", "property": "orbital make-up of the electronic states", "method": {"name": "r²SCAN, with Löwdin's projections of the states", "program": "our DFT code", "known_error": "In our tests on 61 crystals, our DFT code and VASP agreed within 0.05 eV on a centre and 1 point on a share nine times in ten, but another choice of orbitals often changes a share by 10 to 60% of itself, and typically moves a centre by 0.1 eV, or by 0.3 for an early metal's d and 0.7 for a metal's p."}, "notes": ["Our DFT code projects the states on free atoms' orbitals, made orthogonal by Löwdin's method, and our own script averages over energy, so counts and shares are approximate.", "A shell's centre is the mean energy of the middle 80% of its filled states, over all its element's atoms, and its marks are the means around their 10% and 90% points. Its count includes its share of the bonds, so a formally empty shell has one too.", "What a shell has below the lowest energy that is counted, as in the 2s bands of N, O and F, is left out, so its count can be short.", "Energies are from the valence-band top, and states are counted down to −12 eV, or −17 for Bi 6s. A shell may have gaps between its marks, so its centre is a mean and needn't be a level. Weight in a distant band can pull a mark far out, and the centre too.", "The shares of the highest filled and the lowest empty state are means over any states that are degenerate with them. Those within 0.3 eV can differ, since a flatter band nearby can outweigh that state.", "The rest of the states lies in shells that aren't named, such as most elements' outer s, or in no orbital, as between the atoms. Most metals' empty p shells aren't projected on, so their neighbours' counts and shares take in part of that weight.", "The empty d shell of Sr is projected on for the shares, and not for the counts.", "The d shell of Sr is wide enough to take in part of the neighbours' states, so its weight in the filled states can be too high.", "These states are calculated without spin–orbit coupling, which would split Bi 6p.", "The remaining notes are on the crystal's structure and ground state.", "With spin–orbit coupling a gap in r²SCAN is usually too narrow, so it needn't be nearer the real one than the gap without."], "values": {"filled_shells": {"Bi 6s": {"electrons_per_atom": 1.8, "centre_eV": -8.06, "lower_mark_eV": -9.9, "upper_mark_eV": -0.8}, "Bi 6p": {"electrons_per_atom": 1.4, "centre_eV": -3.48, "lower_mark_eV": -5.6, "upper_mark_eV": -1.0}, "B 2p": {"electrons_per_atom": 1.0, "centre_eV": -4.47, "lower_mark_eV": -5.5, "upper_mark_eV": -2.8}, "O 2p": {"electrons_per_atom": 5.0, "centre_eV": -2.65, "lower_mark_eV": -5.5, "upper_mark_eV": -0.8}}, "shares_within_0.3_eV_of_the_valence_band_top_percent": {"O 2p": 79, "Bi 6s": 12, "Bi 6p": 6, "Sr 4d": 2, "the rest": 2}, "shares_within_0.3_eV_of_the_conduction_band_bottom_percent": {"Bi 6p": 54, "O 2p": 15, "Sr 4d": 9, "B 2p": 1, "Bi 6s": 1, "the rest": 20}, "shares_of_the_highest_filled_state_percent": {"O 2p": 77, "Bi 6s": 14, "Bi 6p": 7, "the rest": 2}, "shares_of_the_lowest_empty_state_percent": {"Bi 6p": 53, "Sr 4d": 10, "O 2p": 9, "the rest": 27}}, "structure": {"cell": {"a": 7.743, "b": 6.599, "c": 11.046, "beta": 134.41}, "sites": [["Sr", "4e", 0.0371, 0.0314, 0.3213], ["Bi", "4e", 0.3077, 0.0168, 0.145], ["B", "4e", 0.4856, 0.2487, 0.4684], ["O", "4e", 0.0184, 0.6431, 0.5949], ["O", "4e", 0.2814, 0.2366, 0.7942], ["O", "4e", 0.2882, 0.7066, 0.4682], ["O", "4e", 0.4568, 0.1866, 0.5716]], "relaxed_in": "r²SCAN", "starting_structure": "a guess, made by putting other elements into another crystal's structure, and relaxing or resizing it with learned potentials"}, "ground_state": {"method": "r²SCAN", "program": "our DFT code", "energy_above_hull_meV_per_atom": 0, "magnetic_order": "none"}, "notes_on_the_results": {"notes": ["The remaining notes are on the crystal's structure and ground state.", "Without spin–orbit coupling, a wide gap in r²SCAN of an oxide of Bi is typically within about 10% of the measured edge of absorption."]}, "run_times": {"this_property": ["Our DFT code, r²SCAN single point with density of states, 2 runs (28 atoms, 4×4×4 k-mesh, 441-point k-mesh for the density of states): 62 to 69 s each on 16 vCPUs (AMD EPYC).", "Of these, the runs added for the analysis of the shells (methods run: r²SCAN) used 17 vCPU-minutes.", "Of these, the runs added for the analysis of the band edges (methods run: r²SCAN) used 18 vCPU-minutes.", "A calculation may also rest on runs that weren't added for it."]}}